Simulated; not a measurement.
{"property": "segregation of a dopant, solute or vacancy to a planar fault", "host": "Mo", "host_structure": "bcc", "fault": "top of the slip by 1/2[1 -1 1] on (1 1 0)", "guest": "Zr on a site of Mo", "series": ["Guests on sites of Mo at the top of the slip by 1/2[1 -1 1] on (1 1 0) in bcc Mo"], "definition": "A segregation energy is that of the cell with the guest at a site, less that with it at the reference, 10.1 Å from the fault's middle. A negative one means that the fault binds the guest. The crystal has slipped by 0.50 of the vector, where its energy is highest, so a negative one lowers the barrier to slip.", "method": "r²SCAN, with plane waves and PAW, in a fixed periodic cell of 120 sites, in which the faults lie 22 Å apart and the guest 8.9 Å from its images. The learned potential PET-MAD, which knows no charge, relaxed 15 starts, with the guest or its neighbours pushed off each site. r²SCAN relaxed every atom, from each ideal site, keeping each start's symmetry, with each atomic plane's centre held sideways. The plane waves faded out smoothly about a cutoff of 450 eV, with Gaussian smearing of 0.2 eV, and energies are taken to zero width. It was relaxed on 4×3×1 k-points, and its energy is on 7×6×2 (generalised). The DFT code's search for lower electronic states ran on each final structure, on the coarser mesh, and included magnetic ones. PBEsol and RPBE repeated the main sites as single points on r²SCAN's structures, at 300 and 300 eV. The structures were scaled by 0.993 for PBEsol and 1.008 for RPBE, which brings the pure host to that functional's own volume. There is no spin–orbit coupling, and no vibration or temperature. Neighbours are listed out to 3.33 Å, or to 1.22 times the nearest one's distance if that is more.", "known_errors": "These segregation energies haven't been checked against measurements. Wider or longer cells, or denser k-meshes, moved the energies of ten substitutional solutes in nonmagnetic elemental metals by 0.005 eV (5%) on average, and at most by 0.02. Larger cells weren't tried in compounds. A search with three times the starts and no symmetry changed one of 13 cases drawn at random, none of them an interstitial, by over 0.01 eV. That was Ni in TiN, by 0.06, which can leave its site in several directions. A metal's expansion is an estimate, corrected by the finer mesh's stress and a guessed stiffness, and can differ by 0.05 Å from its relaxed structure's.", "segregation_energy_on_the_site_nearest_the_fault's_middle_eV": {"r2SCAN": -0.298, "PBEsol": -0.235, "RPBE": -0.241}, "agreement": "The methods agree on the sign. They span 0.063, or 24% of their mean size.", "sites": [{"height_ang": -1.21, "segregation_energy_eV": {"r2SCAN": -0.298, "PBEsol": -0.235, "RPBE": -0.241}, "r2SCAN": {"without_the_guest": {"neighbours_ang": "2 Mo at 2.723, 4 Mo at 2.729, 2 Mo at 2.787, 2 Mo at 3.145, 2 Mo at 3.151", "bader_charge_e": -0.01}, "neighbours_ang": "2 Mo at 2.790, 2 Mo at 2.809, 2 Mo at 2.840, 2 Mo at 2.852, 2 Mo at 3.186, 2 Mo at 3.219", "move_off_the_site_ang": 0.1, "bader_charge_e": 1.2, "segregation_on_the_coarser_mesh_eV": -0.303}}, {"height_ang": -3.44, "segregation_energy_eV": {"r2SCAN": 0.075, "PBEsol": 0.086, "RPBE": 0.083}, "r2SCAN": {"without_the_guest": {"neighbours_ang": "4 Mo at 2.723, 4 Mo at 2.729, 4 Mo at 3.146, 2 Mo at 3.151", "bader_charge_e": 0.0}, "neighbours_ang": "2 Mo at 2.774, 2 Mo at 2.779, 4 Mo at 2.789, 2 Mo at 3.166, 4 Mo at 3.175", "move_off_the_site_ang": 0.02, "bader_charge_e": 1.19, "segregation_on_the_coarser_mesh_eV": 0.058}}, {"height_ang": -5.66, "segregation_energy_eV": {"r2SCAN": 0.008}, "r2SCAN": {"without_the_guest": {"neighbours_ang": "2 Mo at 2.723, 6 Mo at 2.729, 2 Mo at 3.146, 4 Mo at 3.152", "bader_charge_e": 0.0}, "neighbours_ang": "6 Mo at 2.778, 2 Mo at 2.787, 2 Mo at 3.167, 4 Mo at 3.174", "move_off_the_site_ang": 0.01, "bader_charge_e": 1.2, "segregation_on_the_coarser_mesh_eV": 0.001}}, {"height_ang": -7.89, "segregation_energy_eV": {"r2SCAN": -0.005}, "r2SCAN": {"without_the_guest": {"neighbours_ang": "8 Mo at 2.729, 6 Mo at 3.151", "bader_charge_e": 0.0}, "neighbours_ang": "4 Mo at 2.779, 4 Mo at 2.783, 6 Mo at 3.173", "move_off_the_site_ang": 0.0, "bader_charge_e": 1.2, "segregation_on_the_coarser_mesh_eV": -0.007}}, {"height_ang": -10.11, "role": "the reference", "stands_at_eV": 0.0, "r2SCAN": {"without_the_guest": {"neighbours_ang": "8 Mo at 2.729, 6 Mo at 3.151", "bader_charge_e": 0.0}, "neighbours_ang": "5 Mo at 2.779, 3 Mo at 2.783, 6 Mo at 3.173", "move_off_the_site_ang": 0.0, "bader_charge_e": 1.2}}], "change_in_the_fault's_energy_for_each_percent_of_those_sites_mJ_per_m2": {"about": "It's an estimate for dilute guests spread at random, with no segregation. One part sums the energies on the 6 atomic planes of Mo nearest the fault, and is uncertain by about 0.7, from the reference alone. The other is from the fault's own stress, as each per cent changes the lattice by +0.1%, taken as alike along all axes.", "r2SCAN": -7.6, "its_parts": {"from_the_sites": -9.8, "from_the_lattice": 2.2}}, "relaxation_volume_at_the_reference_from_the_cell's_pressure_r2SCAN_ang3": 4.7, "clean_fault_r2SCAN": {"energy_mJ_per_m2": 1555, "expansion_along_the_normal_ang": 0.18, "volume_for_each_site_ang3": 15.77}, "perfect_crystal_r2SCAN": {"space_group": "Im-3m (229)", "unstrained_cell_to_which_the_indices_refer": {"a_ang": 3.151, "b_ang": 3.151, "c_ang": 3.151, "alpha": 90.0, "beta": 90.0, "gamma": 90.0}, "bulk_modulus_at_fixed_shape_and_sites_GPa": 272}, "structures_r2SCAN": {"about": "The atoms are those nearest the guest, in Å from it, with z along the fault's normal.", "cell_ang": [[7.277, -5.145, 0.0], [1.819, 10.291, 0.0], [0.455, -1.286, 22.457]], "at_a_height_of_-1.21_ang": ["Zr 0.000 0.000 0.000", "Mo 2.787 0.010 -0.078", "Mo -2.791 -0.003 -0.076", "Mo 1.401 0.019 2.433", "Mo -1.406 -0.010 2.434", "Mo -0.916 -1.306 -2.350", "Mo 0.912 1.310 -2.349", "Mo 0.943 -2.687 -0.121", "Mo -0.947 2.690 -0.121", "Mo 1.822 2.611 -0.107", "Mo -1.828 -2.608 -0.107", "Mo 1.815 -1.281 -2.327", "Mo -1.820 1.286 -2.325", "Mo -0.468 -2.547 2.323", "Mo 0.462 2.553 2.323", "Mo 2.263 -2.548 2.319", "Mo -2.270 2.554 2.320", "Mo -3.641 2.576 -0.119", "Mo 3.632 1.293 -2.338", "Mo -3.636 -1.288 -2.338", "Mo 0.006 -3.865 -2.337", "Mo -0.011 3.869 -2.338", "Mo -0.002 0.002 -4.554", "Mo 3.187 2.571 2.322", "Mo -3.190 -2.569 2.323", "Mo 4.114 -0.005 2.348", "Mo 0.459 -1.295 4.581", "Mo -0.463 1.299 4.581"], "at_the_reference": ["Zr 0.000 0.000 0.000", "Mo 2.778 -0.003 0.001", "Mo 0.928 -2.619 0.001", "Mo -2.778 0.002 0.001", "Mo -0.929 2.619 0.002", "Mo 0.927 1.310 -2.273", "Mo 0.927 1.310 2.274", "Mo -0.927 -1.311 -2.273", "Mo -0.928 -1.311 2.274", "Mo -1.828 1.292 -2.247", "Mo -1.828 1.293 2.248", "Mo 1.827 -1.293 2.247", "Mo 1.828 -1.293 -2.247", "Mo 1.832 2.591 0.001", "Mo -1.832 -2.592 0.002", "Mo 3.638 -2.573 0.001", "Mo -0.002 3.865 -2.234", "Mo 3.644 1.287 -2.235", "Mo 3.644 1.286 2.236", "Mo -0.003 3.866 2.235", "Mo -3.645 -1.287 -2.234", "Mo 0.002 -3.866 -2.234", "Mo -3.645 -1.287 2.236", "Mo 0.002 -3.866 2.235", "Mo 0.000 0.000 -4.470", "Mo 0.000 0.000 4.473"]}, "run_times": ["r²SCAN relaxation of the perfect crystal, in the DFT code (1 atoms): 13 s on 8 vCPUs (AMD EPYC).", "r²SCAN single points of the perfect crystal, in the DFT code (10 atoms): 82 s on 8 vCPUs (AMD EPYC).", "r²SCAN relaxations and single points along a slip, in the DFT code (10 atoms): 1,217 s on 16 vCPUs (AMD EPYC).", "a search of a guest's sites and forms on the learned potential PET-MAD (120 atoms): 50 s on 16 vCPUs (AMD EPYC).", "r²SCAN runs of the wide cell without a guest, in the DFT code, 2 runs (120 atoms): 346 to 1,211 s each on 16 vCPUs (AMD EPYC).", "r²SCAN relaxation and single point of a guest at one site, in the DFT code, 5 runs (120 atoms): 2,192 to 3,433 s each on 16 vCPUs (AMD EPYC, Intel Xeon).", "PBEsol search for the perfect crystal's volume, in the DFT code (1 atoms): 5 s on 8 vCPUs (AMD EPYC).", "PBEsol single points on r²SCAN's structures, in the DFT code, 3 runs (120 atoms): 665 to 675 s each on 16 vCPUs (AMD EPYC, Intel Xeon).", "RPBE search for the perfect crystal's volume, in the DFT code (1 atoms): 6 s on 8 vCPUs (AMD EPYC).", "RPBE single points on r²SCAN's structures, in the DFT code, 3 runs (120 atoms): 541 to 840 s each on 16 vCPUs (AMD EPYC)."]}